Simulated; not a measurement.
{"material": "Fm-3m Ni(100) on Fm-3m NaCl(100)", "family": "metals on semiconductors and insulators", "design": {"substrate": "NaCl", "film": "Ni", "fit": 1}, "method": "One abrupt interface between two stoichiometric slabs in vacuum, at 0 K, with the film strained to the substrate. Indices are on the axes of each space group's standard setting. Each crystal was relaxed beforehand in r²SCAN+rVV10 in VASP. The learned potential PET-MAD ranked its faces and endings, and with D3 chose the arrangement, and but for magnetic metals and some other magnets set the film's thinning and inner displacements and each slab's far face, which DFT holds as they are. r²SCAN+rVV10 in our DFT code (PAW, 480 eV, dipole correction) relaxed up to 6 Å on each side of the interface, and the same atoms of each slab alone, for up to three pairs of endings. The values are those of the pair with the highest work of separation less the cost of its two cuts, which is the potential's less what the bare slabs gain in DFT. Band edges are those of the unstrained bulk crystals in HSE06, plus any spin–orbit shift from r²SCAN in VASP, lined up by the atoms' potentials in each slab's middle, and followed to the interface along any field there.", "check_against_measurements": {"summary": "The barriers were compared with published measurements on 249 pairs, whatever face was measured and with a pair's two barriers related by its measured gap, and were 0.45 eV off for electrons and 0.53 for holes (root mean square), with the largest misses on wide gaps. Their differences between two substrates under one metal beat predicting none, though for electrons only narrowly without the gaps of over 5 eV, but those between two metals on one substrate didn't: they were 0.44 eV off against 0.38, though 70% of those measured at 0.2 eV or more had the right sign. The works were compared with those of 62 pairs, mostly from liquid drops on ceramics or glass and then raised by 28% (the median by which the solid metals' calculated surface energies exceed their liquids' measured surface tensions), and were 0.76 J/m² too high on average, most of all on nitrides, SiC and diamond, and their differences were worse than predicting none (1.04 against 0.54 J/m²). The dipole is unchecked. Where two metals' barriers were calculated to differ by 0.65 eV or more, the measured difference was typically a third of that, so a ranking of metals is the calculation's, and may not hold in real contacts. The 25 electron barriers that were calculated at 0.6 eV or less, with 1.5 eV or more for holes, were 0.5 eV too low on average. About a fifth of the library was added after this comparison: most of its magnets, ordered alloys and semimetals, every crystal of over 24 atoms, and those with Pr, Nd or a noble gas. Eleven electron barriers with those metals, seven of them Cr's, were then 0.77 eV off, or 0.43 without Cr on BN, which was 2.2 eV too low. Three more were stopped unfinished.", "properties": {"electron barrier": {"bar": "missed, with an error in a change of substrate of 0.63 eV, against a bar of 0.40 and 1.31 for predicting no change", "least_change_taken_as_resolved": "0.65 eV"}, "hole barrier": {"bar": "missed, with an error in a change of substrate of 0.80 eV, against a bar of 0.40 and 1.71 for predicting no change", "least_change_taken_as_resolved": "0.8 eV"}}, "failed": {"a barrier's change between two metals on one substrate": "an error of 0.44 eV, against a bar of 0.40 and 0.38 for predicting no change", "work of separation": "an error in a change of 1.04 J/m², against a bar of 0.45 and 0.54 for predicting no change"}}, "known_limit": "Against measurements of liquid metals on crystals with a gap, this method's works of separation did worse than predicting no change. They are those of ideal, clean faces, and can be many times the measured ones, above all on diamond, SiC and nitrides. Our DFT code often warns that a k-mesh, which is shifted off Γ, lacks the crystal's symmetry. For 107 bulk crystals with that warning, the HSE06 gaps were within 0.1 eV of VASP's. Its effect on the slabs is untested.", "warnings": ["Nothing tests how far the two crystals would react in time, or whether this interface could be grown. Other faces, endings or oxygen contents can give very different values."], "substrate": {"formula": "NaCl", "space_group": "Fm-3m", "lattice_lengths_A": [5.551, 5.551, 5.551], "face": "(100)", "cells_in_the_ending": 1, "outer_planes_before_relaxing": "NaCl, NaCl at 2.8 Å", "on_the_relaxed_bare_face": "each element's outermost atom lies at a depth of 0.0 Å for Cl and 0.1 Å for Na", "hse06_gap_eV": 6.69, "r2scan_rvv10_gap_without_spin_orbit_coupling_eV": 6.02, "spin_orbit_coupling_included": false, "bare_ionisation_energy_eV": 7.54, "bare_electron_affinity_eV": 0.85}, "film": {"formula": "Ni", "space_group": "Fm-3m", "lattice_lengths_A": [3.469, 3.469, 3.469], "face": "(100)", "cells_in_the_ending": 1, "outer_planes_before_relaxing": "Ni, Ni at 1.7 Å", "note": "The lattice lengths are the unstrained crystal's, and the bare levels the strained film's.", "bare_work_function_eV": 5.04}, "fit": "5 cells of Ni(100) on 2 of NaCl(100), with [031] along [001], in 30.8 Å² and 63 atoms; the film is strained by +1.2% and +1.2% in the plane and −1.3% along its normal", "values": {"electron_barrier_eV": 2.07, "hole_barrier_eV": 4.62, "work_of_separation_J_per_m2": 0.52, "shortest_distance_across_A": 2.77, "interface_dipole_eV": 2.12}, "standard_errors": {}, "definitions": {"electron_barrier_eV": "The substrate's conduction edge less the Fermi level.", "hole_barrier_eV": "The Fermi level less the substrate's valence edge.", "work_of_separation_J_per_m2": "The energy to part the interface into two relaxed slabs, with the film still strained.", "shortest_distance_across_A": "The shortest distance between an atom of the substrate and one of the film.", "interface_dipole_eV": "How far joining raises the film's levels against the substrate's, from where a common vacuum level puts them."}, "search": ["the learned potential PET-MAD, with D3's dispersion, relaxed 32 placings, and has a work of separation of 0.64 J/m² for this one", "NaCl ends, before relaxing and in one cell of its face, in NaCl, NaCl at 2.8 Å", "in the search, ferromagnetic Ni kept its bulk's structure throughout"], "other_endings": [], "bonding": "shortest distance across 2.77 Å (Ni–Na, the film's atom first); contacts within 1.17 times their covalent radii and 0.7 Å of both atoms' shortest: Ni–Na 16.2 per nm² at 2.77–3.10 Å", "structure": {"cell_A": [[3.925, 3.925, 0.0], [-3.925, 3.925, 0.0], [0.0, 0.0, 43.2]], "symbols": "Na Cl Na Cl Na Cl Na Cl Na Cl Na Cl Na Cl Na Cl Na Cl Na Cl Na Cl Na Cl Na Cl Na Cl Ni Ni Ni Ni Ni Ni Ni Ni Ni Ni Ni Ni Ni Ni Ni Ni Ni Ni Ni Ni Ni Ni Ni Ni Ni Ni Ni Ni Ni Ni Ni Ni Ni Ni Ni", "substrate_atoms": 28, "positions_from_the_learned_potential_A": [[-3.92, 3.92, 6.97], [-1.96, 5.89, 6.86], [-1.95, 5.89, 9.67], [0.0, 3.92, 9.7], [0.0, 0.0, 12.47], [1.96, 1.96, 12.47], [1.96, 1.96, 15.25], [-0.0, 3.93, 15.25], [0.0, 0.0, 18.02], [1.96, 1.96, 18.02], [-1.96, 5.89, 20.76], [-3.91, 3.92, 20.8], [-3.89, 3.9, 23.43], [-1.95, 5.88, 23.75], [0.0, 3.92, 6.97], [-1.96, 1.96, 6.86], [-1.95, 1.97, 9.67], [-3.92, 3.92, 9.7], [0.0, 3.93, 12.47], [1.96, 5.89, 12.47], [-1.96, 1.96, 15.25], [3.93, 3.93, 15.25], [0.0, 3.93, 18.02], [1.96, 5.89, 18.02], [-1.96, 1.96, 20.75], [0.0, 3.92, 20.88], [0.01, 3.92, 23.61], [1.99, 5.86, 23.76], [-3.89, 3.93, 36.34], [0.82, 6.29, 34.63], [-3.89, 3.93, 32.92], [0.82, 6.29, 31.21], [-3.89, 3.93, 29.5], [0.82, 6.29, 27.78], [-3.89, 3.93, 26.07], [-1.53, 3.15, 36.34], [-0.75, 1.58, 34.63], [-1.53, 3.15, 32.92], [-0.75, 1.58, 31.21], [-1.53, 3.15, 29.5], [-0.75, 1.58, 27.78], [-1.53, 3.15, 26.07], [-0.75, 5.5, 36.34], [0.04, 3.93, 34.63], [-0.75, 5.5, 32.92], [0.04, 3.93, 31.21], [-0.75, 5.5, 29.5], [0.04, 3.93, 27.78], [-0.75, 5.5, 26.07], [1.61, 4.72, 36.34], [2.39, 3.15, 34.63], [1.61, 4.72, 32.92], [2.39, 3.15, 31.21], [1.61, 4.72, 29.5], [2.39, 3.15, 27.78], [1.61, 4.72, 26.07], [0.82, 2.36, 36.34], [-2.32, 4.72, 34.63], [0.82, 2.36, 32.92], [-2.32, 4.72, 31.21], [0.82, 2.36, 29.5], [-2.32, 4.72, 27.78], [0.82, 2.36, 26.07]], "relaxed_positions_A": [[-3.92, 3.92, 6.97], [-1.96, 5.89, 6.86], [-1.95, 5.89, 9.67], [0.0, 3.92, 9.7], [0.0, 0.0, 12.47], [1.96, 1.96, 12.47], [1.96, 1.96, 15.25], [0.0, 3.93, 15.25], [0.0, 0.0, 18.02], [1.96, 1.96, 18.02], [-1.96, 5.89, 20.8], [-3.92, 3.92, 20.77], [-3.9, 3.91, 23.5], [-1.95, 5.88, 23.58], [0.0, 3.92, 6.97], [-1.96, 1.96, 6.86], [-1.95, 1.97, 9.67], [-3.92, 3.92, 9.7], [0.0, 3.93, 12.47], [1.96, 5.89, 12.47], [-1.96, 1.96, 15.25], [3.93, 3.93, 15.25], [0.0, 3.93, 18.02], [1.96, 5.89, 18.02], [-1.96, 1.96, 20.8], [0.0, 3.92, 20.8], [0.01, 3.92, 23.56], [1.98, 5.87, 23.59], [-3.89, 3.94, 36.35], [0.82, 6.29, 34.63], [-3.89, 3.94, 32.92], [0.82, 6.29, 31.21], [-3.89, 3.94, 29.51], [0.82, 6.27, 27.8], [-3.89, 3.93, 26.27], [-1.53, 3.15, 36.35], [-0.75, 1.58, 34.63], [-1.53, 3.15, 32.92], [-0.75, 1.58, 31.21], [-1.53, 3.15, 29.51], [-0.74, 1.6, 27.8], [-1.54, 3.18, 26.11], [-0.75, 5.51, 36.35], [0.04, 3.94, 34.63], [-0.75, 5.51, 32.92], [0.04, 3.94, 31.21], [-0.75, 5.5, 29.51], [0.04, 3.94, 27.76], [-0.72, 5.52, 26.11], [1.61, 4.72, 36.35], [2.39, 3.15, 34.63], [1.61, 4.72, 32.92], [2.39, 3.15, 31.21], [1.6, 4.73, 29.51], [2.37, 3.16, 27.8], [1.62, 4.69, 26.1], [0.82, 2.37, 36.35], [-2.32, 4.72, 34.63], [0.82, 2.37, 32.92], [-2.32, 4.72, 31.21], [0.83, 2.37, 29.51], [-2.3, 4.72, 27.8], [0.8, 2.36, 26.1]], "largest_force_eV_per_A": 0.036}, "run_times": ["structure search with the learned potential PET-MAD and D3 (63 atoms): 69 s on 16 vCPUs (AMD EPYC).", "r²SCAN+rVV10 potentials and edges of a bulk crystal in our DFT code (2 atoms): 4 s on 16 vCPUs (AMD EPYC).", "HSE06 band edges of a bulk crystal in our DFT code (2 atoms): 5 s on 16 vCPUs (Intel Xeon).", "r²SCAN+rVV10 relaxation of a slab in our DFT code, 3 runs (28 to 63 atoms): 25 to 604 s each on 16 vCPUs (AMD EPYC, Intel Xeon).", "r²SCAN+rVV10 single point of a slab in our DFT code, 3 runs (28 to 63 atoms): 13 to 338 s each on 16 vCPUs (AMD EPYC)."]}